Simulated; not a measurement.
{"series": "Thermal ALD on Al₃Sc(111) with AlI3 and then H2", "what_changes": "the metal's precursor", "about": "These values are gathered from the members' own records, and the series may have further members that aren't given here. A pair of members is compared in the methods that have both. The methods disagree on it if two put it in opposite orders, each by more than any stated margin, and it's otherwise too close to tell if one is within that margin. Signs are counted likewise. A percentage is null where the mean size is within the margin. Agreement between methods doesn't show that they're right.", "quantities": [{"quantity": "the lowest temperature at which the precursor by itself goes on depositing its metal, or a carbide, nitride, oxide or phosphide of it, in K", "methods_and_checks": ["Our own mean-field simulations of thermal ALD on one face of the film, every 25 °C from 50 to 650 °C, with rate constants from plane-wave DFT: rev-vdW-DF2's structures and vibrations, and each functional's single points. Doses are 10 Pa of the precursor for 2 s and 100 Pa of each co-reactant for 10 s. optB88-vdW is close kin to rev-vdW-DF2, and RPBE has no dispersion, which can give a molecule a false barrier to landing. The model has only the film's own surface and buries free carbon only where a quantity says so, so it can miss the decomposition that ends a real window. It assumes that by-products never return, so that an uphill cycle can run, that a dose of Si or B limits itself, and that just one layer of a compound film can react in a cycle, and mixes freely. It also assumes that H and a co-reactant's own species don't crowd the precursor's, though in DFT's layers they do. Many windows rest on that, so a note gives rev-vdW-DF2's value with shared crowding where it differs. Each cycle has its own list of steps, whose choice can change a carbon-bearing precursor's growth hundreds of times, and decide whether there is any. A full layer can jam, since a step's products need their whole size in it, which can give a false lack of growth. Growth can be very sensitive to those sizes: making one residue 7% smaller cut one cycle's a hundredfold, and giving fragments that differ only in H their own sizes, in place of one, moved some onsets by over 200 K, in several functionals alike. Growth counts as the film's where it's near its composition, the precursor doesn't go on depositing with its residues, and no one foreign solid stays favoured, with over one atom a nm² of its foreign elements on the face, through all the doses (in unlimited growth, the precursor's) of the last cycle, or of most of the last ones where they swing. One usually is after some dose, so a real film may be impure. Growth doesn't count as self-limited where a longer dose of the precursor, or of a co-reactant with Al or Zn, was found to raise the deposit steeply, to several layers. All four functionals put every checked deposition from a halide, a carbonyl or RuO4 too far uphill, by about half of its enthalpy's mean size, so a lack of growth, or etching, may be false even where they agree. This model missed our pass mark against published processes (70% of each outcome right, and temperatures within 50 K, better than guessing their median and 75% in order). So did an earlier version, whose cases guided its changes. It ran at its own doses, on flat faces, and is fitted to no case, but wasn't built blind to any. Growth counted, self-limited or not, at any temperature that the paper tried, unless one foreign solid stayed favoured. The figures are rev-vdW-DF2's. Its new cases are too few for a pass. Of 6 processes that grew the metal, it grew it in 3, but all of those are just old cases with one more dose. In 6 that grew an oxide or a nitride, it grew no metal, but nothing else either. For 7 precursors, its temperatures of decomposition were a mean 219 K from the published ones (42% of the absolute temperature; +162 K with its sign), or 120 K (23%; +40 K) if their carbon can become graphite, against 85 K for guessing their median. Many of the published ones are only upper bounds, and one is disputed. On the old cases, which are no test of the changes, it grew the metal in 19 of the 24 that did (RPBE in 4, and rev-vdW-DF2 in 2 if every adsorbate crowds every other), and wrongly in 3 of the 11 that didn't. It was off by 78 K (16%; +58 K) in 18 lowest reported temperatures of growth, against 47 K for guessing, and by 267 K (50%; +255 K) in 8 of decomposition, or 126 K (24%; +37 K) with graphite, against 86 K. Temperatures outside 50 to 650 °C count as those ends, and without graphite 9 of the 15 precursors didn't decompose below 650 °C. Most of the processes that grew the metal burn the ligands of Ru, Rh or Ir, and none confirms the model's growth from a chloride, or of a silicide or an aluminide. The model also missed our pass mark on published processes for Co, Cu, Ni, Pt, W and four nitrides, with no silicide or aluminide among them. They were listed beforehand, but the model was then changed after runs on closely related cycles, and a few weren't calculated. In rev-vdW-DF2 it grew the metal in 13 of 15 that did (7 if every adsorbate crowds every other, and 4 in RPBE), though two of those were only a Cu precursor's own decomposition. The count stayed at 13 until more of nitrogen's steps were added, which made it 14, but that came after these results had been seen, so the gain is no test. It grew the metal in just 2 of 12 more that had been set aside as poorer tests. It grew a conducting nitride in 2 of 10 that did, and only from 450 °C. Of 28 that gave an oxide, another nitride or nothing, it wrongly grew the conductor in 11 (4 with that crowding), and nothing in 14. With O₂ or O₃ as the only co-reactant, all 12 processes of Co, Cu, Ni and W really gave oxides, but it gave the metal in 7. It was off by a mean 122 K (23% of the absolute temperature; +89 K with its sign) in 11 lowest reported temperatures of growth, most of all on the nitrides, against 79 K for guessing their median. In 11 temperatures of decomposition, many only bounds and none on Cu or Ni, it was off by 264 K (51%; +264 K), or 135 K (26%; +84 K) with graphite, against 66 K. Those figures count as 650 °C the 2 that didn't grow below that, and the 7 that didn't decompose (1 with graphite)."], "members": [{"member": "Sc(Me-amd)3", "note": "No temperature can be given in rev-vdW-DF2, r²SCAN+rVV10, optB88-vdW and RPBE. As the precursor lands, a ligand already lets go of much of its hold on the metal, so its binding includes that, and its first barriers aren't those of the whole molecule. Whether a search finds such a form is partly chance, and can make similar precursors' binding differ by over 2 eV. The precursor's carbon has no sink in the model's main runs, so any that stays shuts the face, and limits the growth by assumption. A lack of deposition by the precursor alone, or a window's upper end, is therefore no sign that it's stable. In the other limit, if its carbon can also become graphite with no barrier, which may be too easy, the precursor alone first goes on depositing at 625 °C in rev-vdW-DF2. Only bare C atoms and chains become graphite, so any other fragments can jam the face, and delay that by over 100 K. Near or below the simulated amounts of N*, DFT's layers rebuild the face or react, so their saturation is unsure, and a real face may go on reacting."}, {"member": "Sc(Me-amd)Cp2", "note": "No temperature can be given in rev-vdW-DF2, r²SCAN+rVV10, optB88-vdW and RPBE. The precursor's carbon has no sink in the model's main runs, so any that stays shuts the face, and limits the growth by assumption. A lack of deposition by the precursor alone, or a window's upper end, is therefore no sign that it's stable. In the other limit, if its carbon can also become graphite with no barrier, which may be too easy, the precursor alone first goes on depositing at 575 °C in rev-vdW-DF2. Only bare C atoms and chains become graphite, so any other fragments can jam the face, and delay that by over 100 K. Near or below the simulated amounts of N*, DFT's layers rebuild the face or react, so their saturation is unsure, and a real face may go on reacting."}, {"member": "Sc(MeCp)3", "note": "No temperature can be given in rev-vdW-DF2, r²SCAN+rVV10 and RPBE. With shared crowding, 673 K. Any metal from the precursor by itself grows at this compound face's rates, though it would soon cover the face, so such growth may be false. As the precursor lands, a ligand already lets go of much of its hold on the metal, so its binding includes that, and its first barriers aren't those of the whole molecule. Whether a search finds such a form is partly chance, and can make similar precursors' binding differ by over 2 eV. The precursor's carbon has no sink in the model's main runs, so any that stays shuts the face, and limits the growth by assumption. A lack of deposition by the precursor alone, or a window's upper end, is therefore no sign that it's stable. In the other limit, if its carbon can also become graphite with no barrier, which may be too easy, the precursor alone first goes on depositing at 375 °C in rev-vdW-DF2. Only bare C atoms and chains become graphite, so any other fragments can jam the face, and delay that by over 100 K.", "optB88-vdW": 698.0}, {"member": "Sc(N(CH3)2)3", "note": "No temperature can be given in rev-vdW-DF2, r²SCAN+rVV10 and optB88-vdW. With shared crowding, 823 K. Any metal from the precursor by itself grows at this compound face's rates, though it would soon cover the face, so such growth may be false. The precursor's carbon has no sink in the model's main runs, so any that stays shuts the face, and limits the growth by assumption. A lack of deposition by the precursor alone, or a window's upper end, is therefore no sign that it's stable. In the other limit, if its carbon can also become graphite with no barrier, which may be too easy, the precursor alone first goes on depositing at 550 °C in rev-vdW-DF2. Only bare C atoms and chains become graphite, so any other fragments can jam the face, and delay that by over 100 K. Near or below the simulated amounts of N*, DFT's layers rebuild the face or react, so their saturation is unsure, and a real face may go on reacting.", "RPBE": 473.0}, {"member": "Sc(acac)3", "note": "No temperature can be given in rev-vdW-DF2, r²SCAN+rVV10, optB88-vdW and RPBE. The precursor's carbon has no sink in the model's main runs, so any that stays shuts the face, and limits the growth by assumption. A lack of deposition by the precursor alone, or a window's upper end, is therefore no sign that it's stable. In the other limit, if its carbon can also become graphite with no barrier, which may be too easy, the precursor alone still stops up to 650 °C in rev-vdW-DF2. Other residues, or fragments that don't reach bare C, can still shut the face, so that is no sign of stability either. Near or below the simulated amounts of O*, DFT's layers rebuild the face or react, so their saturation is unsure, and a real face may go on reacting."}, {"member": "ScBr3", "note": "None up to 923 K in rev-vdW-DF2, r²SCAN+rVV10, optB88-vdW and RPBE. In rev-vdW-DF2 ScBr3's dose is over 10,000 times its vapour pressure at 50 to 325 °C, so it would probably just condense there. The model doesn't let it, so any growth there may be false."}, {"member": "ScCl3", "note": "None up to 923 K in rev-vdW-DF2, r²SCAN+rVV10, optB88-vdW and RPBE. In rev-vdW-DF2 ScCl3's dose is over 10,000 times its vapour pressure at 50 to 350 °C, so it would probably just condense there. The model doesn't let it, so any growth there may be false."}, {"member": "ScCp2Cl", "note": "No temperature can be given in rev-vdW-DF2, r²SCAN+rVV10, optB88-vdW and RPBE. The precursor's carbon has no sink in the model's main runs, so any that stays shuts the face, and limits the growth by assumption. A lack of deposition by the precursor alone, or a window's upper end, is therefore no sign that it's stable. In the other limit, if its carbon can also become graphite with no barrier, which may be too easy, the precursor alone first goes on depositing at 350 °C in rev-vdW-DF2. Only bare C atoms and chains become graphite, so any other fragments can jam the face, and delay that by over 100 K."}, {"member": "ScCp3", "note": "No temperature can be given in rev-vdW-DF2, r²SCAN+rVV10, optB88-vdW and RPBE. As the precursor lands, a ligand already lets go of much of its hold on the metal, so its binding includes that, and its first barriers aren't those of the whole molecule. Whether a search finds such a form is partly chance, and can make similar precursors' binding differ by over 2 eV. The precursor's carbon has no sink in the model's main runs, so any that stays shuts the face, and limits the growth by assumption. A lack of deposition by the precursor alone, or a window's upper end, is therefore no sign that it's stable. In the other limit, if its carbon can also become graphite with no barrier, which may be too easy, the precursor alone first goes on depositing at 350 °C in rev-vdW-DF2. Only bare C atoms and chains become graphite, so any other fragments can jam the face, and delay that by over 100 K."}, {"member": "ScI3", "note": "None up to 923 K in rev-vdW-DF2, r²SCAN+rVV10, optB88-vdW and RPBE. In rev-vdW-DF2 ScI3's dose is over 10,000 times its vapour pressure at 50 to 325 °C, so it would probably just condense there. The model doesn't let it, so any growth there may be false."}]}, {"quantity": "the lowest temperature at which one dose of the precursor by itself leaves a C atom a nm² in broken ligands, in K", "methods_and_checks": ["Our own mean-field simulations of thermal ALD on one face of the film, every 25 °C from 50 to 650 °C, with rate constants from plane-wave DFT: rev-vdW-DF2's structures and vibrations, and each functional's single points. Doses are 10 Pa of the precursor for 2 s and 100 Pa of each co-reactant for 10 s. optB88-vdW is close kin to rev-vdW-DF2, and RPBE has no dispersion, which can give a molecule a false barrier to landing. The model has only the film's own surface and buries free carbon only where a quantity says so, so it can miss the decomposition that ends a real window. It assumes that by-products never return, so that an uphill cycle can run, that a dose of Si or B limits itself, and that just one layer of a compound film can react in a cycle, and mixes freely. It also assumes that H and a co-reactant's own species don't crowd the precursor's, though in DFT's layers they do. Many windows rest on that, so a note gives rev-vdW-DF2's value with shared crowding where it differs. Each cycle has its own list of steps, whose choice can change a carbon-bearing precursor's growth hundreds of times, and decide whether there is any. A full layer can jam, since a step's products need their whole size in it, which can give a false lack of growth. Growth can be very sensitive to those sizes: making one residue 7% smaller cut one cycle's a hundredfold, and giving fragments that differ only in H their own sizes, in place of one, moved some onsets by over 200 K, in several functionals alike. Growth counts as the film's where it's near its composition, the precursor doesn't go on depositing with its residues, and no one foreign solid stays favoured, with over one atom a nm² of its foreign elements on the face, through all the doses (in unlimited growth, the precursor's) of the last cycle, or of most of the last ones where they swing. One usually is after some dose, so a real film may be impure. Growth doesn't count as self-limited where a longer dose of the precursor, or of a co-reactant with Al or Zn, was found to raise the deposit steeply, to several layers. All four functionals put every checked deposition from a halide, a carbonyl or RuO4 too far uphill, by about half of its enthalpy's mean size, so a lack of growth, or etching, may be false even where they agree. This model missed our pass mark against published processes (70% of each outcome right, and temperatures within 50 K, better than guessing their median and 75% in order). So did an earlier version, whose cases guided its changes. It ran at its own doses, on flat faces, and is fitted to no case, but wasn't built blind to any. Growth counted, self-limited or not, at any temperature that the paper tried, unless one foreign solid stayed favoured. The figures are rev-vdW-DF2's. Its new cases are too few for a pass. Of 6 processes that grew the metal, it grew it in 3, but all of those are just old cases with one more dose. In 6 that grew an oxide or a nitride, it grew no metal, but nothing else either. For 7 precursors, its temperatures of decomposition were a mean 219 K from the published ones (42% of the absolute temperature; +162 K with its sign), or 120 K (23%; +40 K) if their carbon can become graphite, against 85 K for guessing their median. Many of the published ones are only upper bounds, and one is disputed. On the old cases, which are no test of the changes, it grew the metal in 19 of the 24 that did (RPBE in 4, and rev-vdW-DF2 in 2 if every adsorbate crowds every other), and wrongly in 3 of the 11 that didn't. It was off by 78 K (16%; +58 K) in 18 lowest reported temperatures of growth, against 47 K for guessing, and by 267 K (50%; +255 K) in 8 of decomposition, or 126 K (24%; +37 K) with graphite, against 86 K. Temperatures outside 50 to 650 °C count as those ends, and without graphite 9 of the 15 precursors didn't decompose below 650 °C. Most of the processes that grew the metal burn the ligands of Ru, Rh or Ir, and none confirms the model's growth from a chloride, or of a silicide or an aluminide. The model also missed our pass mark on published processes for Co, Cu, Ni, Pt, W and four nitrides, with no silicide or aluminide among them. They were listed beforehand, but the model was then changed after runs on closely related cycles, and a few weren't calculated. In rev-vdW-DF2 it grew the metal in 13 of 15 that did (7 if every adsorbate crowds every other, and 4 in RPBE), though two of those were only a Cu precursor's own decomposition. The count stayed at 13 until more of nitrogen's steps were added, which made it 14, but that came after these results had been seen, so the gain is no test. It grew the metal in just 2 of 12 more that had been set aside as poorer tests. It grew a conducting nitride in 2 of 10 that did, and only from 450 °C. Of 28 that gave an oxide, another nitride or nothing, it wrongly grew the conductor in 11 (4 with that crowding), and nothing in 14. With O₂ or O₃ as the only co-reactant, all 12 processes of Co, Cu, Ni and W really gave oxides, but it gave the metal in 7. It was off by a mean 122 K (23% of the absolute temperature; +89 K with its sign) in 11 lowest reported temperatures of growth, most of all on the nitrides, against 79 K for guessing their median. In 11 temperatures of decomposition, many only bounds and none on Cu or Ni, it was off by 264 K (51%; +264 K), or 135 K (26%; +84 K) with graphite, against 66 K. Those figures count as 650 °C the 2 that didn't grow below that, and the 7 that didn't decompose (1 with graphite)."], "members": [{"member": "Sc(Me-amd)3", "note": "None up to 923 K in RPBE. Perhaps lower in rev-vdW-DF2, r²SCAN+rVV10 and optB88-vdW. As the precursor lands, a ligand already lets go of much of its hold on the metal, so its binding includes that, and its first barriers aren't those of the whole molecule. Whether a search finds such a form is partly chance, and can make similar precursors' binding differ by over 2 eV. The precursor's carbon has no sink in the model's main runs, so any that stays shuts the face, and limits the growth by assumption. A lack of deposition by the precursor alone, or a window's upper end, is therefore no sign that it's stable. In the other limit, if its carbon can also become graphite with no barrier, which may be too easy, the precursor alone first goes on depositing at 625 °C in rev-vdW-DF2. Only bare C atoms and chains become graphite, so any other fragments can jam the face, and delay that by over 100 K. Near or below the simulated amounts of N*, DFT's layers rebuild the face or react, so their saturation is unsure, and a real face may go on reacting.", "rev-vdW-DF2": 323.0, "r²SCAN+rVV10": 323.0, "optB88-vdW": 323.0}, {"member": "Sc(Me-amd)Cp2", "note": "None up to 923 K in RPBE. Perhaps lower in rev-vdW-DF2, r²SCAN+rVV10 and optB88-vdW. The precursor's carbon has no sink in the model's main runs, so any that stays shuts the face, and limits the growth by assumption. A lack of deposition by the precursor alone, or a window's upper end, is therefore no sign that it's stable. In the other limit, if its carbon can also become graphite with no barrier, which may be too easy, the precursor alone first goes on depositing at 575 °C in rev-vdW-DF2. Only bare C atoms and chains become graphite, so any other fragments can jam the face, and delay that by over 100 K. Near or below the simulated amounts of N*, DFT's layers rebuild the face or react, so their saturation is unsure, and a real face may go on reacting.", "rev-vdW-DF2": 323.0, "r²SCAN+rVV10": 323.0, "optB88-vdW": 323.0}, {"member": "Sc(MeCp)3", "note": "None up to 923 K in RPBE. Any metal from the precursor by itself grows at this compound face's rates, though it would soon cover the face, so such growth may be false. As the precursor lands, a ligand already lets go of much of its hold on the metal, so its binding includes that, and its first barriers aren't those of the whole molecule. Whether a search finds such a form is partly chance, and can make similar precursors' binding differ by over 2 eV. The precursor's carbon has no sink in the model's main runs, so any that stays shuts the face, and limits the growth by assumption. A lack of deposition by the precursor alone, or a window's upper end, is therefore no sign that it's stable. In the other limit, if its carbon can also become graphite with no barrier, which may be too easy, the precursor alone first goes on depositing at 375 °C in rev-vdW-DF2. Only bare C atoms and chains become graphite, so any other fragments can jam the face, and delay that by over 100 K.", "rev-vdW-DF2": 373.0, "r²SCAN+rVV10": 373.0, "optB88-vdW": 373.0}, {"member": "Sc(N(CH3)2)3", "note": "None up to 923 K in RPBE. Perhaps lower in rev-vdW-DF2, r²SCAN+rVV10 and optB88-vdW. Any metal from the precursor by itself grows at this compound face's rates, though it would soon cover the face, so such growth may be false. The precursor's carbon has no sink in the model's main runs, so any that stays shuts the face, and limits the growth by assumption. A lack of deposition by the precursor alone, or a window's upper end, is therefore no sign that it's stable. In the other limit, if its carbon can also become graphite with no barrier, which may be too easy, the precursor alone first goes on depositing at 550 °C in rev-vdW-DF2. Only bare C atoms and chains become graphite, so any other fragments can jam the face, and delay that by over 100 K. Near or below the simulated amounts of N*, DFT's layers rebuild the face or react, so their saturation is unsure, and a real face may go on reacting.", "rev-vdW-DF2": 323.0, "r²SCAN+rVV10": 323.0, "optB88-vdW": 323.0}, {"member": "Sc(acac)3", "note": "None up to 923 K in RPBE. Perhaps lower in rev-vdW-DF2, r²SCAN+rVV10 and optB88-vdW. The precursor's carbon has no sink in the model's main runs, so any that stays shuts the face, and limits the growth by assumption. A lack of deposition by the precursor alone, or a window's upper end, is therefore no sign that it's stable. In the other limit, if its carbon can also become graphite with no barrier, which may be too easy, the precursor alone still stops up to 650 °C in rev-vdW-DF2. Other residues, or fragments that don't reach bare C, can still shut the face, so that is no sign of stability either. Near or below the simulated amounts of O*, DFT's layers rebuild the face or react, so their saturation is unsure, and a real face may go on reacting.", "rev-vdW-DF2": 323.0, "r²SCAN+rVV10": 323.0, "optB88-vdW": 323.0}, {"member": "ScCp2Cl", "note": "None up to 923 K in RPBE. Perhaps lower in rev-vdW-DF2 and r²SCAN+rVV10. The precursor's carbon has no sink in the model's main runs, so any that stays shuts the face, and limits the growth by assumption. A lack of deposition by the precursor alone, or a window's upper end, is therefore no sign that it's stable. In the other limit, if its carbon can also become graphite with no barrier, which may be too easy, the precursor alone first goes on depositing at 350 °C in rev-vdW-DF2. Only bare C atoms and chains become graphite, so any other fragments can jam the face, and delay that by over 100 K.", "rev-vdW-DF2": 323.0, "r²SCAN+rVV10": 323.0, "optB88-vdW": 348.0}, {"member": "ScCp3", "note": "None up to 923 K in RPBE. Perhaps lower in rev-vdW-DF2, r²SCAN+rVV10 and optB88-vdW. As the precursor lands, a ligand already lets go of much of its hold on the metal, so its binding includes that, and its first barriers aren't those of the whole molecule. Whether a search finds such a form is partly chance, and can make similar precursors' binding differ by over 2 eV. The precursor's carbon has no sink in the model's main runs, so any that stays shuts the face, and limits the growth by assumption. A lack of deposition by the precursor alone, or a window's upper end, is therefore no sign that it's stable. In the other limit, if its carbon can also become graphite with no barrier, which may be too easy, the precursor alone first goes on depositing at 350 °C in rev-vdW-DF2. Only bare C atoms and chains become graphite, so any other fragments can jam the face, and delay that by over 100 K.", "rev-vdW-DF2": 323.0, "r²SCAN+rVV10": 323.0, "optB88-vdW": 323.0}], "agreement": {"margin": 25.0, "all methods": {"on_each_member's_sign": {"agree": 7, "disagree": 0}, "on_each_pair's_order": {"agree": 5, "disagree": 0, "too_close_to_tell": 16}}, "r²SCAN+rVV10 against rev-vdW-DF2": {"on_each_member's_sign": {"agree": 7, "disagree": 0}, "on_each_pair's_order": {"agree": 6, "disagree": 0, "too_close_to_tell": 15}, "mean_difference": 0.0, "mean_absolute_difference_as_percent_of_the_mean_size": 0.0, "mean_absolute_difference_in_changes_between_members_as_percent_of_their_mean_size": null}, "optB88-vdW against rev-vdW-DF2": {"on_each_member's_sign": {"agree": 7, "disagree": 0}, "on_each_pair's_order": {"agree": 5, "disagree": 0, "too_close_to_tell": 16}, "mean_difference": 3.57, "mean_absolute_difference_as_percent_of_the_mean_size": 1.1, "mean_absolute_difference_in_changes_between_members_as_percent_of_their_mean_size": null}}}, {"quantity": "the lowest temperature at which the precursor by itself goes on depositing if its carbon can also become graphite with no barrier, in K", "methods_and_checks": ["Our own mean-field simulations of thermal ALD on one face of the film, every 25 °C from 50 to 650 °C, with rate constants from plane-wave DFT: rev-vdW-DF2's structures and vibrations, and each functional's single points. Doses are 10 Pa of the precursor for 2 s and 100 Pa of each co-reactant for 10 s. optB88-vdW is close kin to rev-vdW-DF2, and RPBE has no dispersion, which can give a molecule a false barrier to landing. The model has only the film's own surface and buries free carbon only where a quantity says so, so it can miss the decomposition that ends a real window. It assumes that by-products never return, so that an uphill cycle can run, that a dose of Si or B limits itself, and that just one layer of a compound film can react in a cycle, and mixes freely. It also assumes that H and a co-reactant's own species don't crowd the precursor's, though in DFT's layers they do. Many windows rest on that, so a note gives rev-vdW-DF2's value with shared crowding where it differs. Each cycle has its own list of steps, whose choice can change a carbon-bearing precursor's growth hundreds of times, and decide whether there is any. A full layer can jam, since a step's products need their whole size in it, which can give a false lack of growth. Growth can be very sensitive to those sizes: making one residue 7% smaller cut one cycle's a hundredfold, and giving fragments that differ only in H their own sizes, in place of one, moved some onsets by over 200 K, in several functionals alike. Growth counts as the film's where it's near its composition, the precursor doesn't go on depositing with its residues, and no one foreign solid stays favoured, with over one atom a nm² of its foreign elements on the face, through all the doses (in unlimited growth, the precursor's) of the last cycle, or of most of the last ones where they swing. One usually is after some dose, so a real film may be impure. Growth doesn't count as self-limited where a longer dose of the precursor, or of a co-reactant with Al or Zn, was found to raise the deposit steeply, to several layers. All four functionals put every checked deposition from a halide, a carbonyl or RuO4 too far uphill, by about half of its enthalpy's mean size, so a lack of growth, or etching, may be false even where they agree. This model missed our pass mark against published processes (70% of each outcome right, and temperatures within 50 K, better than guessing their median and 75% in order). So did an earlier version, whose cases guided its changes. It ran at its own doses, on flat faces, and is fitted to no case, but wasn't built blind to any. Growth counted, self-limited or not, at any temperature that the paper tried, unless one foreign solid stayed favoured. The figures are rev-vdW-DF2's. Its new cases are too few for a pass. Of 6 processes that grew the metal, it grew it in 3, but all of those are just old cases with one more dose. In 6 that grew an oxide or a nitride, it grew no metal, but nothing else either. For 7 precursors, its temperatures of decomposition were a mean 219 K from the published ones (42% of the absolute temperature; +162 K with its sign), or 120 K (23%; +40 K) if their carbon can become graphite, against 85 K for guessing their median. Many of the published ones are only upper bounds, and one is disputed. On the old cases, which are no test of the changes, it grew the metal in 19 of the 24 that did (RPBE in 4, and rev-vdW-DF2 in 2 if every adsorbate crowds every other), and wrongly in 3 of the 11 that didn't. It was off by 78 K (16%; +58 K) in 18 lowest reported temperatures of growth, against 47 K for guessing, and by 267 K (50%; +255 K) in 8 of decomposition, or 126 K (24%; +37 K) with graphite, against 86 K. Temperatures outside 50 to 650 °C count as those ends, and without graphite 9 of the 15 precursors didn't decompose below 650 °C. Most of the processes that grew the metal burn the ligands of Ru, Rh or Ir, and none confirms the model's growth from a chloride, or of a silicide or an aluminide. The model also missed our pass mark on published processes for Co, Cu, Ni, Pt, W and four nitrides, with no silicide or aluminide among them. They were listed beforehand, but the model was then changed after runs on closely related cycles, and a few weren't calculated. In rev-vdW-DF2 it grew the metal in 13 of 15 that did (7 if every adsorbate crowds every other, and 4 in RPBE), though two of those were only a Cu precursor's own decomposition. The count stayed at 13 until more of nitrogen's steps were added, which made it 14, but that came after these results had been seen, so the gain is no test. It grew the metal in just 2 of 12 more that had been set aside as poorer tests. It grew a conducting nitride in 2 of 10 that did, and only from 450 °C. Of 28 that gave an oxide, another nitride or nothing, it wrongly grew the conductor in 11 (4 with that crowding), and nothing in 14. With O₂ or O₃ as the only co-reactant, all 12 processes of Co, Cu, Ni and W really gave oxides, but it gave the metal in 7. It was off by a mean 122 K (23% of the absolute temperature; +89 K with its sign) in 11 lowest reported temperatures of growth, most of all on the nitrides, against 79 K for guessing their median. In 11 temperatures of decomposition, many only bounds and none on Cu or Ni, it was off by 264 K (51%; +264 K), or 135 K (26%; +84 K) with graphite, against 66 K. Those figures count as 650 °C the 2 that didn't grow below that, and the 7 that didn't decompose (1 with graphite)."], "members": [{"member": "Sc(Me-amd)3", "note": "No temperature can be given in r²SCAN+rVV10, optB88-vdW and RPBE. With shared crowding, 923 K. As the precursor lands, a ligand already lets go of much of its hold on the metal, so its binding includes that, and its first barriers aren't those of the whole molecule. Whether a search finds such a form is partly chance, and can make similar precursors' binding differ by over 2 eV. The precursor's carbon has no sink in the model's main runs, so any that stays shuts the face, and limits the growth by assumption. A lack of deposition by the precursor alone, or a window's upper end, is therefore no sign that it's stable. In the other limit, if its carbon can also become graphite with no barrier, which may be too easy, the precursor alone first goes on depositing at 625 °C in rev-vdW-DF2. Only bare C atoms and chains become graphite, so any other fragments can jam the face, and delay that by over 100 K. Near or below the simulated amounts of N*, DFT's layers rebuild the face or react, so their saturation is unsure, and a real face may go on reacting.", "rev-vdW-DF2": 898.0}, {"member": "Sc(Me-amd)Cp2", "note": "No temperature can be given in r²SCAN+rVV10 and RPBE. The precursor's carbon has no sink in the model's main runs, so any that stays shuts the face, and limits the growth by assumption. A lack of deposition by the precursor alone, or a window's upper end, is therefore no sign that it's stable. In the other limit, if its carbon can also become graphite with no barrier, which may be too easy, the precursor alone first goes on depositing at 575 °C in rev-vdW-DF2. Only bare C atoms and chains become graphite, so any other fragments can jam the face, and delay that by over 100 K. Near or below the simulated amounts of N*, DFT's layers rebuild the face or react, so their saturation is unsure, and a real face may go on reacting.", "rev-vdW-DF2": 848.0, "optB88-vdW": 923.0}, {"member": "Sc(MeCp)3", "note": "No temperature can be given in RPBE. Any metal from the precursor by itself grows at this compound face's rates, though it would soon cover the face, so such growth may be false. As the precursor lands, a ligand already lets go of much of its hold on the metal, so its binding includes that, and its first barriers aren't those of the whole molecule. Whether a search finds such a form is partly chance, and can make similar precursors' binding differ by over 2 eV. The precursor's carbon has no sink in the model's main runs, so any that stays shuts the face, and limits the growth by assumption. A lack of deposition by the precursor alone, or a window's upper end, is therefore no sign that it's stable. In the other limit, if its carbon can also become graphite with no barrier, which may be too easy, the precursor alone first goes on depositing at 375 °C in rev-vdW-DF2. Only bare C atoms and chains become graphite, so any other fragments can jam the face, and delay that by over 100 K.", "rev-vdW-DF2": 648.0, "r²SCAN+rVV10": 773.0, "optB88-vdW": 648.0}, {"member": "Sc(N(CH3)2)3", "note": "With shared crowding, 773 K. Any metal from the precursor by itself grows at this compound face's rates, though it would soon cover the face, so such growth may be false. The precursor's carbon has no sink in the model's main runs, so any that stays shuts the face, and limits the growth by assumption. A lack of deposition by the precursor alone, or a window's upper end, is therefore no sign that it's stable. In the other limit, if its carbon can also become graphite with no barrier, which may be too easy, the precursor alone first goes on depositing at 550 °C in rev-vdW-DF2. Only bare C atoms and chains become graphite, so any other fragments can jam the face, and delay that by over 100 K. Near or below the simulated amounts of N*, DFT's layers rebuild the face or react, so their saturation is unsure, and a real face may go on reacting.", "rev-vdW-DF2": 823.0, "r²SCAN+rVV10": 923.0, "optB88-vdW": 873.0, "RPBE": 448.0}, {"member": "Sc(acac)3", "note": "No temperature can be given in rev-vdW-DF2, r²SCAN+rVV10, optB88-vdW and RPBE. The precursor's carbon has no sink in the model's main runs, so any that stays shuts the face, and limits the growth by assumption. A lack of deposition by the precursor alone, or a window's upper end, is therefore no sign that it's stable. In the other limit, if its carbon can also become graphite with no barrier, which may be too easy, the precursor alone still stops up to 650 °C in rev-vdW-DF2. Other residues, or fragments that don't reach bare C, can still shut the face, so that is no sign of stability either. Near or below the simulated amounts of O*, DFT's layers rebuild the face or react, so their saturation is unsure, and a real face may go on reacting."}, {"member": "ScCp2Cl", "note": "No temperature can be given in RPBE. With shared crowding, 648 K. The precursor's carbon has no sink in the model's main runs, so any that stays shuts the face, and limits the growth by assumption. A lack of deposition by the precursor alone, or a window's upper end, is therefore no sign that it's stable. In the other limit, if its carbon can also become graphite with no barrier, which may be too easy, the precursor alone first goes on depositing at 350 °C in rev-vdW-DF2. Only bare C atoms and chains become graphite, so any other fragments can jam the face, and delay that by over 100 K.", "rev-vdW-DF2": 623.0, "r²SCAN+rVV10": 698.0, "optB88-vdW": 623.0}, {"member": "ScCp3", "note": "No temperature can be given in RPBE. With shared crowding, 648 K. As the precursor lands, a ligand already lets go of much of its hold on the metal, so its binding includes that, and its first barriers aren't those of the whole molecule. Whether a search finds such a form is partly chance, and can make similar precursors' binding differ by over 2 eV. The precursor's carbon has no sink in the model's main runs, so any that stays shuts the face, and limits the growth by assumption. A lack of deposition by the precursor alone, or a window's upper end, is therefore no sign that it's stable. In the other limit, if its carbon can also become graphite with no barrier, which may be too easy, the precursor alone first goes on depositing at 350 °C in rev-vdW-DF2. Only bare C atoms and chains become graphite, so any other fragments can jam the face, and delay that by over 100 K.", "rev-vdW-DF2": 623.0, "r²SCAN+rVV10": 698.0, "optB88-vdW": 598.0}], "agreement": {"margin": 25.0, "all methods but RPBE": {"on_each_member's_sign": {"agree": 5, "disagree": 0}, "on_each_pair's_order": {"agree": 6, "disagree": 0, "too_close_to_tell": 4}}, "all methods": {"on_each_member's_sign": {"agree": 5, "disagree": 0}, "on_each_pair's_order": {"agree": 6, "disagree": 0, "too_close_to_tell": 4}}, "optB88-vdW against rev-vdW-DF2": {"on_each_member's_sign": {"agree": 5, "disagree": 0}, "on_each_pair's_order": {"agree": 6, "disagree": 0, "too_close_to_tell": 4}, "mean_difference": 20.0, "mean_absolute_difference_as_percent_of_the_mean_size": 4.2, "mean_absolute_difference_in_changes_between_members_as_percent_of_their_mean_size": 38.5}, "r²SCAN+rVV10 against rev-vdW-DF2": {"on_each_member's_sign": {"agree": 4, "disagree": 0}, "on_each_pair's_order": {"agree": 3, "disagree": 0, "too_close_to_tell": 3}, "mean_difference": 93.8, "mean_absolute_difference_as_percent_of_the_mean_size": 13.8, "mean_absolute_difference_in_changes_between_members_as_percent_of_their_mean_size": 28.0}}}, {"quantity": "the width of the film's window of self-limited growth up to 400 °C, in K (25 for each temperature in it)", "methods_and_checks": ["Our own mean-field simulations of thermal ALD on one face of the film, every 25 °C from 50 to 650 °C, with rate constants from plane-wave DFT: rev-vdW-DF2's structures and vibrations, and each functional's single points. Doses are 10 Pa of the precursor for 2 s and 100 Pa of each co-reactant for 10 s. optB88-vdW is close kin to rev-vdW-DF2, and RPBE has no dispersion, which can give a molecule a false barrier to landing. The model has only the film's own surface and buries free carbon only where a quantity says so, so it can miss the decomposition that ends a real window. It assumes that by-products never return, so that an uphill cycle can run, that a dose of Si or B limits itself, and that just one layer of a compound film can react in a cycle, and mixes freely. It also assumes that H and a co-reactant's own species don't crowd the precursor's, though in DFT's layers they do. Many windows rest on that, so a note gives rev-vdW-DF2's value with shared crowding where it differs. Each cycle has its own list of steps, whose choice can change a carbon-bearing precursor's growth hundreds of times, and decide whether there is any. A full layer can jam, since a step's products need their whole size in it, which can give a false lack of growth. Growth can be very sensitive to those sizes: making one residue 7% smaller cut one cycle's a hundredfold, and giving fragments that differ only in H their own sizes, in place of one, moved some onsets by over 200 K, in several functionals alike. Growth counts as the film's where it's near its composition, the precursor doesn't go on depositing with its residues, and no one foreign solid stays favoured, with over one atom a nm² of its foreign elements on the face, through all the doses (in unlimited growth, the precursor's) of the last cycle, or of most of the last ones where they swing. One usually is after some dose, so a real film may be impure. Growth doesn't count as self-limited where a longer dose of the precursor, or of a co-reactant with Al or Zn, was found to raise the deposit steeply, to several layers. All four functionals put every checked deposition from a halide, a carbonyl or RuO4 too far uphill, by about half of its enthalpy's mean size, so a lack of growth, or etching, may be false even where they agree. This model missed our pass mark against published processes (70% of each outcome right, and temperatures within 50 K, better than guessing their median and 75% in order). So did an earlier version, whose cases guided its changes. It ran at its own doses, on flat faces, and is fitted to no case, but wasn't built blind to any. Growth counted, self-limited or not, at any temperature that the paper tried, unless one foreign solid stayed favoured. The figures are rev-vdW-DF2's. Its new cases are too few for a pass. Of 6 processes that grew the metal, it grew it in 3, but all of those are just old cases with one more dose. In 6 that grew an oxide or a nitride, it grew no metal, but nothing else either. For 7 precursors, its temperatures of decomposition were a mean 219 K from the published ones (42% of the absolute temperature; +162 K with its sign), or 120 K (23%; +40 K) if their carbon can become graphite, against 85 K for guessing their median. Many of the published ones are only upper bounds, and one is disputed. On the old cases, which are no test of the changes, it grew the metal in 19 of the 24 that did (RPBE in 4, and rev-vdW-DF2 in 2 if every adsorbate crowds every other), and wrongly in 3 of the 11 that didn't. It was off by 78 K (16%; +58 K) in 18 lowest reported temperatures of growth, against 47 K for guessing, and by 267 K (50%; +255 K) in 8 of decomposition, or 126 K (24%; +37 K) with graphite, against 86 K. Temperatures outside 50 to 650 °C count as those ends, and without graphite 9 of the 15 precursors didn't decompose below 650 °C. Most of the processes that grew the metal burn the ligands of Ru, Rh or Ir, and none confirms the model's growth from a chloride, or of a silicide or an aluminide. The model also missed our pass mark on published processes for Co, Cu, Ni, Pt, W and four nitrides, with no silicide or aluminide among them. They were listed beforehand, but the model was then changed after runs on closely related cycles, and a few weren't calculated. In rev-vdW-DF2 it grew the metal in 13 of 15 that did (7 if every adsorbate crowds every other, and 4 in RPBE), though two of those were only a Cu precursor's own decomposition. The count stayed at 13 until more of nitrogen's steps were added, which made it 14, but that came after these results had been seen, so the gain is no test. It grew the metal in just 2 of 12 more that had been set aside as poorer tests. It grew a conducting nitride in 2 of 10 that did, and only from 450 °C. Of 28 that gave an oxide, another nitride or nothing, it wrongly grew the conductor in 11 (4 with that crowding), and nothing in 14. With O₂ or O₃ as the only co-reactant, all 12 processes of Co, Cu, Ni and W really gave oxides, but it gave the metal in 7. It was off by a mean 122 K (23% of the absolute temperature; +89 K with its sign) in 11 lowest reported temperatures of growth, most of all on the nitrides, against 79 K for guessing their median. In 11 temperatures of decomposition, many only bounds and none on Cu or Ni, it was off by 264 K (51%; +264 K), or 135 K (26%; +84 K) with graphite, against 66 K. Those figures count as 650 °C the 2 that didn't grow below that, and the 7 that didn't decompose (1 with graphite)."], "members": [{"member": "Sc(Me-amd)3", "note": "As the precursor lands, a ligand already lets go of much of its hold on the metal, so its binding includes that, and its first barriers aren't those of the whole molecule. Whether a search finds such a form is partly chance, and can make similar precursors' binding differ by over 2 eV. The precursor's carbon has no sink in the model's main runs, so any that stays shuts the face, and limits the growth by assumption. A lack of deposition by the precursor alone, or a window's upper end, is therefore no sign that it's stable. In the other limit, if its carbon can also become graphite with no barrier, which may be too easy, the precursor alone first goes on depositing at 625 °C in rev-vdW-DF2. Only bare C atoms and chains become graphite, so any other fragments can jam the face, and delay that by over 100 K. ScI3 leaves as fast as its vapour pressure in the model allows at 250 to 300 °C in rev-vdW-DF2; 300 to 375 °C in optB88-vdW. That rate is an upper bound, and the pressure can be several powers of ten off, so any etching, onset or end of growth there is unsure. In rev-vdW-DF2 at 325 to 400 °C a dose converts or removes nearly all of the main solid in the one layer within reach, so with a deeper reach it might go on. Near or below the simulated amounts of N*, DFT's layers rebuild the face or react, so their saturation is unsure, and a real face may go on reacting.", "rev-vdW-DF2": 0.0, "r²SCAN+rVV10": 0.0, "optB88-vdW": 0.0, "RPBE": 0.0}, {"member": "Sc(Me-amd)Cp2", "note": "The precursor's carbon has no sink in the model's main runs, so any that stays shuts the face, and limits the growth by assumption. A lack of deposition by the precursor alone, or a window's upper end, is therefore no sign that it's stable. In the other limit, if its carbon can also become graphite with no barrier, which may be too easy, the precursor alone first goes on depositing at 575 °C in rev-vdW-DF2. Only bare C atoms and chains become graphite, so any other fragments can jam the face, and delay that by over 100 K. ScI3 leaves as fast as its vapour pressure in the model allows at 250 to 300 °C in rev-vdW-DF2; 300 to 375 °C in optB88-vdW. That rate is an upper bound, and the pressure can be several powers of ten off, so any etching, onset or end of growth there is unsure. In rev-vdW-DF2 at 325 to 400 °C a dose converts or removes nearly all of the main solid in the one layer within reach, so with a deeper reach it might go on. Near or below the simulated amounts of N*, DFT's layers rebuild the face or react, so their saturation is unsure, and a real face may go on reacting.", "rev-vdW-DF2": 0.0, "r²SCAN+rVV10": 0.0, "optB88-vdW": 0.0, "RPBE": 0.0}, {"member": "Sc(MeCp)3", "note": "Any metal from the precursor by itself grows at this compound face's rates, though it would soon cover the face, so such growth may be false. As the precursor lands, a ligand already lets go of much of its hold on the metal, so its binding includes that, and its first barriers aren't those of the whole molecule. Whether a search finds such a form is partly chance, and can make similar precursors' binding differ by over 2 eV. The precursor's carbon has no sink in the model's main runs, so any that stays shuts the face, and limits the growth by assumption. A lack of deposition by the precursor alone, or a window's upper end, is therefore no sign that it's stable. In the other limit, if its carbon can also become graphite with no barrier, which may be too easy, the precursor alone first goes on depositing at 375 °C in rev-vdW-DF2. Only bare C atoms and chains become graphite, so any other fragments can jam the face, and delay that by over 100 K. ScI3 leaves as fast as its vapour pressure in the model allows at 250 to 300 °C in rev-vdW-DF2; 300 to 375 °C in optB88-vdW. That rate is an upper bound, and the pressure can be several powers of ten off, so any etching, onset or end of growth there is unsure. In rev-vdW-DF2 at 325 to 400 °C a dose converts or removes nearly all of the main solid in the one layer within reach, so with a deeper reach it might go on.", "rev-vdW-DF2": 0.0, "r²SCAN+rVV10": 0.0, "optB88-vdW": 0.0, "RPBE": 0.0}, {"member": "Sc(N(CH3)2)3", "note": "Any metal from the precursor by itself grows at this compound face's rates, though it would soon cover the face, so such growth may be false. The precursor's carbon has no sink in the model's main runs, so any that stays shuts the face, and limits the growth by assumption. A lack of deposition by the precursor alone, or a window's upper end, is therefore no sign that it's stable. In the other limit, if its carbon can also become graphite with no barrier, which may be too easy, the precursor alone first goes on depositing at 550 °C in rev-vdW-DF2. Only bare C atoms and chains become graphite, so any other fragments can jam the face, and delay that by over 100 K. ScI3 leaves as fast as its vapour pressure in the model allows at 250 to 300 °C in rev-vdW-DF2; 300 to 375 °C in optB88-vdW. That rate is an upper bound, and the pressure can be several powers of ten off, so any etching, onset or end of growth there is unsure. In rev-vdW-DF2 at 325 to 400 °C a dose converts or removes nearly all of the main solid in the one layer within reach, so with a deeper reach it might go on. Near or below the simulated amounts of N*, DFT's layers rebuild the face or react, so their saturation is unsure, and a real face may go on reacting.", "rev-vdW-DF2": 0.0, "r²SCAN+rVV10": 0.0, "optB88-vdW": 0.0, "RPBE": 0.0}, {"member": "Sc(acac)3", "note": "The precursor's carbon has no sink in the model's main runs, so any that stays shuts the face, and limits the growth by assumption. A lack of deposition by the precursor alone, or a window's upper end, is therefore no sign that it's stable. In the other limit, if its carbon can also become graphite with no barrier, which may be too easy, the precursor alone still stops up to 650 °C in rev-vdW-DF2. Other residues, or fragments that don't reach bare C, can still shut the face, so that is no sign of stability either. ScI3 leaves as fast as its vapour pressure in the model allows at 250 to 300 °C in rev-vdW-DF2; 300 to 375 °C in optB88-vdW. That rate is an upper bound, and the pressure can be several powers of ten off, so any etching, onset or end of growth there is unsure. In rev-vdW-DF2 at 325 to 400 °C a dose converts or removes nearly all of the main solid in the one layer within reach, so with a deeper reach it might go on. Near or below the simulated amounts of O*, DFT's layers rebuild the face or react, so their saturation is unsure, and a real face may go on reacting.", "rev-vdW-DF2": 0.0, "r²SCAN+rVV10": 0.0, "optB88-vdW": 0.0, "RPBE": 0.0}, {"member": "ScBr3", "note": "ScI3 leaves as fast as its vapour pressure in the model allows at 250 to 300 °C in rev-vdW-DF2; 300 to 350 °C in r²SCAN+rVV10; 300 to 375 °C in optB88-vdW. That rate is an upper bound, and the pressure can be several powers of ten off, so any etching, onset or end of growth there is unsure. In rev-vdW-DF2 ScBr3's dose is over 10,000 times its vapour pressure at 50 to 325 °C, so it would probably just condense there. The model doesn't let it, so any growth there may be false. In rev-vdW-DF2 at 325 to 400 °C a dose converts or removes nearly all of the main solid in the one layer within reach, so with a deeper reach it might go on.", "rev-vdW-DF2": 0.0, "r²SCAN+rVV10": 0.0, "optB88-vdW": 0.0, "RPBE": 0.0}, {"member": "ScCl3", "note": "ScI3 leaves as fast as its vapour pressure in the model allows at 250 to 300 °C in rev-vdW-DF2; 300 to 350 °C in r²SCAN+rVV10; 300 to 375 °C in optB88-vdW. That rate is an upper bound, and the pressure can be several powers of ten off, so any etching, onset or end of growth there is unsure. In rev-vdW-DF2 ScCl3's dose is over 10,000 times its vapour pressure at 50 to 350 °C, so it would probably just condense there. The model doesn't let it, so any growth there may be false. In rev-vdW-DF2 at 325 to 400 °C a dose converts or removes nearly all of the main solid in the one layer within reach, so with a deeper reach it might go on.", "rev-vdW-DF2": 0.0, "r²SCAN+rVV10": 0.0, "optB88-vdW": 0.0, "RPBE": 0.0}, {"member": "ScCp2Cl", "note": "The precursor's carbon has no sink in the model's main runs, so any that stays shuts the face, and limits the growth by assumption. A lack of deposition by the precursor alone, or a window's upper end, is therefore no sign that it's stable. In the other limit, if its carbon can also become graphite with no barrier, which may be too easy, the precursor alone first goes on depositing at 350 °C in rev-vdW-DF2. Only bare C atoms and chains become graphite, so any other fragments can jam the face, and delay that by over 100 K. ScI3 leaves as fast as its vapour pressure in the model allows at 250 to 300 °C in rev-vdW-DF2; 300 to 375 °C in optB88-vdW. That rate is an upper bound, and the pressure can be several powers of ten off, so any etching, onset or end of growth there is unsure. In rev-vdW-DF2 at 325 to 400 °C a dose converts or removes nearly all of the main solid in the one layer within reach, so with a deeper reach it might go on.", "rev-vdW-DF2": 0.0, "r²SCAN+rVV10": 0.0, "optB88-vdW": 0.0, "RPBE": 0.0}, {"member": "ScCp3", "note": "As the precursor lands, a ligand already lets go of much of its hold on the metal, so its binding includes that, and its first barriers aren't those of the whole molecule. Whether a search finds such a form is partly chance, and can make similar precursors' binding differ by over 2 eV. The precursor's carbon has no sink in the model's main runs, so any that stays shuts the face, and limits the growth by assumption. A lack of deposition by the precursor alone, or a window's upper end, is therefore no sign that it's stable. In the other limit, if its carbon can also become graphite with no barrier, which may be too easy, the precursor alone first goes on depositing at 350 °C in rev-vdW-DF2. Only bare C atoms and chains become graphite, so any other fragments can jam the face, and delay that by over 100 K. ScI3 leaves as fast as its vapour pressure in the model allows at 250 to 300 °C in rev-vdW-DF2; 300 to 375 °C in optB88-vdW. That rate is an upper bound, and the pressure can be several powers of ten off, so any etching, onset or end of growth there is unsure. In rev-vdW-DF2 at 325 to 400 °C a dose converts or removes nearly all of the main solid in the one layer within reach, so with a deeper reach it might go on.", "rev-vdW-DF2": 0.0, "r²SCAN+rVV10": 0.0, "optB88-vdW": 0.0, "RPBE": 0.0}, {"member": "ScI3", "note": "In rev-vdW-DF2 ScI3's dose is over 10,000 times its vapour pressure at 50 to 325 °C, so it would probably just condense there. The model doesn't let it, so any growth there may be false. In rev-vdW-DF2 at 325 to 400 °C a dose converts or removes nearly all of the main solid in the one layer within reach, so with a deeper reach it might go on.", "rev-vdW-DF2": 0.0, "r²SCAN+rVV10": 0.0, "optB88-vdW": 0.0, "RPBE": 0.0}], "agreement": {"margin": 25.0, "all methods but RPBE": {"on_each_member's_sign": {"agree": 0, "disagree": 0, "too_close_to_tell": 10}, "on_each_pair's_order": {"agree": 0, "disagree": 0, "too_close_to_tell": 45}}, "all methods": {"on_each_member's_sign": {"agree": 0, "disagree": 0, "too_close_to_tell": 10}, "on_each_pair's_order": {"agree": 0, "disagree": 0, "too_close_to_tell": 45}}, "r²SCAN+rVV10 against rev-vdW-DF2": {"on_each_member's_sign": {"agree": 0, "disagree": 0, "too_close_to_tell": 10}, "on_each_pair's_order": {"agree": 0, "disagree": 0, "too_close_to_tell": 45}, "mean_difference": 0.0, "mean_absolute_difference_as_percent_of_the_mean_size": null, "mean_absolute_difference_in_changes_between_members_as_percent_of_their_mean_size": null}, "optB88-vdW against rev-vdW-DF2": {"on_each_member's_sign": {"agree": 0, "disagree": 0, "too_close_to_tell": 10}, "on_each_pair's_order": {"agree": 0, "disagree": 0, "too_close_to_tell": 45}, "mean_difference": 0.0, "mean_absolute_difference_as_percent_of_the_mean_size": null, "mean_absolute_difference_in_changes_between_members_as_percent_of_their_mean_size": null}, "RPBE against rev-vdW-DF2": {"on_each_member's_sign": {"agree": 0, "disagree": 0, "too_close_to_tell": 10}, "on_each_pair's_order": {"agree": 0, "disagree": 0, "too_close_to_tell": 45}, "mean_difference": 0.0, "mean_absolute_difference_as_percent_of_the_mean_size": null, "mean_absolute_difference_in_changes_between_members_as_percent_of_their_mean_size": null}}}]}